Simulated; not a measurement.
{"property": "segregation of a dopant, solute or vacancy to a planar fault", "host": "Ti", "host_structure": "hcp", "fault": "top of the slip by 1/3[-1 2 -1 0] on (1 0 -1 0)", "guest": "Ru on a site of Ti", "series": ["Guests on sites of Ti at the top of the slip by 1/3[-1 2 -1 0] on (1 0 -1 0) in hcp Ti"], "definition": "A segregation energy is that of the cell with the guest at a site, less that with it at the reference, 11.1 Å from the fault's middle. A negative one means that the fault binds the guest. The crystal has slipped by 0.35 of the vector, where its energy is highest, so a negative one lowers the barrier to slip.", "method": "r²SCAN, with plane waves and PAW, in a fixed periodic cell of 144 sites, in which the faults lie 23 Å apart and the guest 11.0 Å from its images. The learned potential PET-MAD, which knows no charge, relaxed 15 starts, with the guest or its neighbours pushed off each site. r²SCAN relaxed every atom, from each ideal site and from a form off it, keeping each start's symmetry, with each atomic plane's centre held sideways. The plane waves faded out smoothly about a cutoff of 450 eV, with Gaussian smearing of 0.2 eV, and energies are taken to zero width. It was relaxed on 3×3×1 k-points, and its energy is on 6×6×2. The DFT code's search for lower electronic states ran on each final structure, on the coarser mesh, and included magnetic ones. PBEsol and RPBE repeated the main sites as single points on r²SCAN's structures, at 360 and 360 eV. The structures were scaled by 0.989 for PBEsol and 1.011 for RPBE, which brings the pure host to that functional's own volume. There is no spin–orbit coupling, and no vibration or temperature. Neighbours are listed out to 3.51 Å, or to 1.22 times the nearest one's distance if that is more. As the guest left the centre of a far site, it was also pushed that way at each site where it had stayed at the centre, and the opposite way to its move at every site, and relaxed again.", "known_errors": "These segregation energies haven't been checked against measurements. Wider or longer cells, or denser k-meshes, moved the energies of ten substitutional solutes in nonmagnetic elemental metals by 0.005 eV (5%) on average, and at most by 0.02. Larger cells weren't tried in compounds. A search with three times the starts and no symmetry changed one of 13 cases drawn at random, none of them an interstitial, by over 0.01 eV. That was Ni in TiN, by 0.06, which can leave its site in several directions. A metal's expansion is an estimate, corrected by the finer mesh's stress and a guessed stiffness, and can differ by 0.05 Å from its relaxed structure's.", "doubts": ["Some of these results are doubtful; see the notes after them."], "segregation_energy_on_the_site_nearest_the_fault's_middle_eV": {"PBEsol": -0.335, "RPBE": -0.27}, "lowest_site_near_the_fault": {"height_ang": -1.85, "segregation_energy_eV": {"PBEsol": -0.549, "RPBE": -0.536}}, "sites": [{"height_ang": -0.81, "segregation_energy_eV": {"PBEsol": -0.335, "RPBE": -0.27}, "r2SCAN": {"without_the_guest": {"neighbours_ang": "1 Ti at 2.703, 6 Ti at 2.935, 2 Ti at 2.994, 2 Ti at 3.014, 2 Ti at 3.416", "moment_muB": -0.44}, "neighbours_ang": "1 Ti at 2.409, 1 Ti at 2.756, 2 Ti at 2.794, 1 Ti at 2.872, 2 Ti at 2.954, 1 Ti at 2.962, 2 Ti at 2.991, 1 Ti at 3.140, 1 Ti at 3.476, 2 Ti at 3.494", "move_off_the_site_ang": 0.18, "moment_muB": 0.01}}, {"height_ang": -1.85, "segregation_energy_eV": {"PBEsol": -0.549, "RPBE": -0.536}, "r2SCAN": {"without_the_guest": {"neighbours_ang": "1 Ti at 2.703, 2 Ti at 2.801, 2 Ti at 2.898, 6 Ti at 2.935", "moment_muB": 0.41}, "neighbours_ang": "1 Ti at 2.474, 1 Ti at 2.624, 1 Ti at 2.653, 2 Ti at 2.695, 2 Ti at 2.733, 1 Ti at 3.071, 2 Ti at 3.213, 1 Ti at 3.343, 1 Ti at 3.406", "move_off_the_site_ang": 0.48, "moment_muB": 0.0}}, {"height_ang": -3.42, "r2SCAN": {"without_the_guest": {"neighbours_ang": "2 Ti at 2.801, 4 Ti at 2.898, 2 Ti at 2.936, 2 Ti at 2.957, 2 Ti at 2.994", "moment_muB": 0.0}, "neighbours_ang": "1 Ti at 2.492, 1 Ti at 2.498, 2 Ti at 2.720, 2 Ti at 2.738, 1 Ti at 3.004, 1 Ti at 3.087, 2 Ti at 3.093, 1 Ti at 3.328", "move_off_the_site_ang": 0.64, "moment_muB": 0.02}}, {"height_ang": -9.42, "r2SCAN": {"without_the_guest": {"neighbours_ang": "2 Ti at 2.866, 4 Ti at 2.879, 6 Ti at 2.936", "moment_muB": -0.01}, "neighbours_ang": "2 Ti at 2.520, 4 Ti at 2.724, 2 Ti at 3.026, 2 Ti at 3.140, 2 Ti at 3.308", "move_off_the_site_ang": 0.54, "moment_muB": -0.0}}, {"height_ang": 11.1, "role": "the reference", "stands_at_eV": 0.0, "r2SCAN": {"without_the_guest": {"neighbours_ang": "2 Ti at 2.866, 4 Ti at 2.876, 4 Ti at 2.936, 2 Ti at 2.943", "moment_muB": -0.0}, "neighbours_ang": "2 Ti at 2.513, 4 Ti at 2.721, 2 Ti at 3.029, 2 Ti at 3.148, 2 Ti at 3.340", "move_off_the_site_ang": 0.56, "moment_muB": -0.0}}], "clean_fault_r2SCAN": {"energy_mJ_per_m2": 294, "expansion_along_the_normal_ang": 0.18, "volume_for_each_site_ang3": 17.45}, "perfect_crystal_r2SCAN": {"space_group": "P6_3/mmc (194)", "unstrained_cell_to_which_the_indices_refer": {"a_ang": 2.936, "b_ang": 2.936, "c_ang": 4.639, "alpha": 90.0, "beta": 90.0, "gamma": 120.0}, "bulk_modulus_at_fixed_shape_and_sites_GPa": 117}, "structures_r2SCAN": {"about": "The atoms are those nearest the guest, in Å from it, with z along the fault's normal.", "cell_ang": [[5.872, -9.278, 0.0], [5.872, 9.278, 0.0], [0.44, 0.0, 23.067]], "at_a_height_of_-0.81_ang": ["Ru 0.000 0.000 0.000", "Ti 0.632 0.000 2.325", "Ti -2.756 0.000 -0.052", "Ti -0.937 2.255 1.356", "Ti -0.937 -2.255 1.356", "Ti 2.872 0.000 -0.047", "Ti 1.483 2.288 -1.136", "Ti 1.483 -2.288 -1.136", "Ti -1.297 0.000 -2.663", "Ti -1.305 2.384 -1.248", "Ti -1.305 -2.384 -1.248", "Ti 1.526 0.000 -2.744", "Ti -2.366 0.000 2.547", "Ti 2.082 2.341 1.548", "Ti 2.082 -2.341 1.548", "Ti 3.538 0.000 2.545", "Ti 0.104 2.337 -3.710", "Ti 0.104 -2.337 -3.710", "Ti 0.143 4.656 -0.155", "Ti 0.143 -4.656 -0.155", "Ti 0.532 2.283 4.059", "Ti 0.532 -2.283 4.059", "Ti -3.877 -2.322 1.466", "Ti -3.877 2.322 1.466", "Ti -4.224 -2.308 -1.180", "Ti -4.224 2.308 -1.180", "Ti -4.269 0.000 -2.709", "Ti -0.911 0.000 5.001", "Ti -2.806 -2.310 -3.680", "Ti -2.806 2.310 -3.680"], "at_the_reference": ["Ru 0.000 0.000 0.000", "Ti 1.488 0.000 2.025", "Ti -1.486 0.000 2.027", "Ti -1.462 -2.280 0.246", "Ti -1.462 2.280 0.246", "Ti 1.466 -2.281 0.246", "Ti 1.466 2.281 0.246", "Ti -2.966 0.000 -0.609", "Ti 2.968 0.000 -0.609", "Ti 0.002 -2.267 -2.185", "Ti 0.002 2.267 -2.185", "Ti -1.483 0.000 -2.991", "Ti 1.486 0.000 -2.992", "Ti 0.002 -2.295 2.815", "Ti 0.002 2.295 2.815", "Ti -2.973 -2.353 -2.260", "Ti -2.973 2.353 -2.260", "Ti 2.975 -2.354 -2.260", "Ti 2.975 2.354 -2.260", "Ti 0.001 0.000 4.524", "Ti 0.002 4.585 -0.586", "Ti 0.002 -4.585 -0.586", "Ti -2.950 -2.328 2.834", "Ti -2.950 2.328 2.834", "Ti 2.953 -2.328 2.833", "Ti 2.953 2.328 2.833", "Ti -4.402 0.000 1.959", "Ti 4.406 0.000 1.958", "Ti -1.457 -4.618 1.966", "Ti -1.457 4.618 1.966"]}, "notes_on_the_results": {"doubts": ["The guest lies 0.56 Å off its site at the reference, and not every direction was tried at each site. ", "r²SCAN gave the host's atoms moments of up to 0.69 μB, though it isn't a magnet, and magnetised the fault even without a guest. It tends to overstate metals' magnetism."]}, "run_times": ["r²SCAN relaxation of the perfect crystal, in the DFT code (2 atoms): 17 s on 8 vCPUs (AMD EPYC).", "r²SCAN single points of the perfect crystal, in the DFT code (18 atoms): 259 s on 8 vCPUs (AMD EPYC).", "r²SCAN relaxations and single points along a slip, in the DFT code, 2 runs (18 atoms): 1,032 to 3,156 s each on 16 vCPUs (AMD EPYC).", "a search of a guest's sites and forms on the learned potential PET-MAD (144 atoms): 42 s on 16 vCPUs (Intel Xeon).", "r²SCAN runs of the wide cell without a guest, in the DFT code, 2 runs (144 atoms): 180 to 595 s each on 16 vCPUs (AMD EPYC).", "r²SCAN relaxation and single point of a guest at one site, in the DFT code, 5 runs (144 atoms): 6,999 to 11,886 s each on 32 vCPUs (AMD EPYC, Intel Xeon).", "r²SCAN relaxation and single point of a guest at one site, in the DFT code, 10 runs (144 atoms): 392 to 489 s each on one H100.", "PBEsol search for the perfect crystal's volume, in the DFT code (2 atoms): 5 s on 8 vCPUs (AMD EPYC).", "PBEsol single points on r²SCAN's structures, in the DFT code, 3 runs (144 atoms): 1,183 to 1,267 s each on 16 vCPUs (AMD EPYC 9755, Intel Xeon, Intel Xeon 6975P-C).", "RPBE search for the perfect crystal's volume, in the DFT code (2 atoms): 7 s on 8 vCPUs (AMD EPYC).", "RPBE single points on r²SCAN's structures, in the DFT code, 2 runs (144 atoms): 2,372 to 2,873 s each on 16 vCPUs (Intel Xeon Platinum 8375C).", "RPBE single points on r²SCAN's structures, in the DFT code (144 atoms): 71 s on one H100."]}